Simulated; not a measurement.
{"property": "nucleation of a metal on a surface: a small cluster, flat against heaped", "metal": "Pt", "atoms": 5, "substrate": "Ta(110)", "series": ["Pt clusters on Ta(110), by the number of atoms", "Clusters of 5 atoms on Ta(110), by the metal", "Clusters of 5 Pt atoms, by the substrate"], "slab": "The slab was cut from the bulk crystal, and its lowest 48 atoms are held. Its cell has 96 atoms.", "method": "Plane-wave PAW DFT, with a dipole correction, a 3×3 k-mesh and 0.15 eV of Gaussian smearing, from which the energies are extrapolated to none. r²SCAN+rVV10 (cutoff 570 eV) chose the structures. RPBE (420 eV) and PBEsol (420 eV) relaxed those again wherever they give a value, with no wider search. Each of these has its own lattice constant. In the DFT code each final energy had a search for lower electronic states with collinear spins, which doesn't try every magnetic order. There is no spin–orbit, zero-point or thermal term, and no vibrations were calculated. The free atom is in each method's lowest state, which needn't be the real atom's.", "search": "The learned potentials PET-MAD-S v1.6.0 and PET-OMat-S v1.0.0 (with D3) relaxed 232 random, grown and altered starts, and any that split or came within 4.3 Å of its periodic image was dropped. r²SCAN+rVV10 at 450 eV on a 2×2 k-mesh shifted off Γ began to relax 11 of their low structures, and went on with 4, of which 1 had the full settings. A potential also chose some of the relaxations' steps, but every structure here ends on DFT's own forces (at most 0.06 eV/Å, or 0.08 in the other relaxed methods).", "definitions": "A cluster is heaped if an atom sits on top of others, or stands over 1.2 Å above one and clearly further from the slab, so an upright one counts. Any other is called flat, and can be tilted, puckered or even three-dimensional. Either may be a saddle. One under which a bond of the slab has parted counts apart, as reacted. Reactions, alloying and defects weren't searched for. But for their difference, the energies are of the lower of flat and heaped, and a positive binding is a gain.", "known_errors": "This method missed our own marks against measurements. In r²SCAN+rVV10, dimers' binding on metals had a median error of 47% (0.09 eV; always guessing the measured median gives 34%), too strong in 6 of 14, with the right sign in 10 of 11 changes over 0.1 eV. Lone atoms' binding, nearly all on metals, had a median error of 26% (0.53 eV; always guessing the measured median gives 15%), too strong in 21 of 26, with the right sign in 48 of 62 changes over 0.1 eV. Whether the flat cluster of six is the lower gave the observed wetting in 50 of 59 pairs, and wrongly said 'wets' in 9 and 'does not wet' in 0, while guessing that metals alone are wetted gets 50. No nitride, silica or passivated face was among these. A search of twice the effort from another seed, on 25 random pairs of this sort, ended over 0.1 eV lower for 8 of 129 structures and as much higher for 1 (by at most 1.2 eV, or 11% of that one's binding against free atoms). It found 6 forms that the first hadn't, and missed 3. With a denser mesh (and a metal one layer thicker) or a wider sheet, the binding per atom of 12 clusters of four against free atoms moved by at most 0.09 eV (2%). Heaped less flat moved by at most 0.11 eV (10% of its mean size), but for one case whose new search missed the lowest heap, by 2.0 eV.", "doubts": ["Some of these results are doubtful; see the notes after them."], "energies_eV": {"binding per atom, against lone adatoms": {"r²SCAN+rVV10": -0.02, "RPBE": -0.09, "PBEsol": 0.03}, "binding of the last atom, against a lone adatom": {"r²SCAN+rVV10": 0.02, "RPBE": -0.07, "PBEsol": 0.08}, "energy per atom over the bulk metal": {"r²SCAN+rVV10": -1.44, "RPBE": -1.61, "PBEsol": -1.27}, "binding per atom, against free atoms": {"r²SCAN+rVV10": 7.55, "RPBE": 6.44, "PBEsol": 7.69}, "binding against two clusters, of 3 and 2 atoms": {"r²SCAN+rVV10": 0.18, "RPBE": 0.06, "PBEsol": 0.25}}, "agreement_on_the_sign": {"binding per atom, against lone adatoms": "too close to tell, as a value is within 0.04 eV of zero"}, "forms_not_found": {"heaped": "The potentials' search gave no heaped structure, so DFT tried none."}, "structures_in_r²SCAN+rVV10": {"surface_cell_ang": [[11.41, -8.07], [7.61, 10.76]], "flat": {"shape": "a line", "raised_atoms": 0, "distances_between_neighbours_ang": [2.79, 2.79, 2.85, 2.86], "each_atom's_nearest_in_the_slab_ang": ["Ta 2.54, Ta 2.55, Ta 2.85", "Ta 2.56, Ta 2.59, Ta 2.89", "Ta 2.57, Ta 2.57, Ta 2.95, Ta 2.95", "Ta 2.56, Ta 2.59, Ta 2.89", "Ta 2.54, Ta 2.55, Ta 2.85"], "heights_over_the_clean_slab's_highest_atom_but_H_ang": [1.88, 1.93, 1.94, 1.93, 1.88], "largest_move_of_a_slab_atom_but_H_ang": 0.16, "bader_charge_e": -4.54, "atoms'_Hirshfeld_moments_muB": [0.0, 0.0, 0.0, 0.0, 0.0], "moment_of_the_cell_muB": 0.0, "work_function_eV": 4.68, "binding_within_the_cluster_lifted_off_and_frozen_eV": 7.97, "binding_of_that_frozen_cluster_to_the_slab_eV": 29.81, "distance_to_its_periodic_image_ang": 8.1, "atoms_from_its_middle_ang": ["Pt -1.81 5.34 -0.03", "Pt -0.91 2.64 0.02", "Pt 0.00 0.00 0.03", "Pt 0.91 -2.64 0.02", "Pt 1.81 -5.35 -0.03"], "nearest_slab_atoms_ang": ["Ta 2.88 -3.93 -1.85", "Ta -2.89 3.93 -1.85", "Ta -0.90 6.83 -1.89", "Ta 0.90 -6.83 -1.89", "Ta 1.94 -1.21 -1.84", "Ta -1.94 1.21 -1.84", "Ta 0.99 1.48 -1.84", "Ta -0.99 -1.48 -1.84", "Ta 0.03 4.15 -1.85", "Ta -0.03 -4.15 -1.85", "Ta 3.75 -6.67 -1.82", "Ta -3.75 6.67 -1.82"]}}, "lone_adatom": {"binding_against_the_free_atom_eV": {"r²SCAN+rVV10": 7.58, "RPBE": 6.52, "PBEsol": 7.66}, "in_r²SCAN+rVV10": {"each_atom's_nearest_in_the_slab_ang": ["Ta 2.53, Ta 2.53, Ta 2.88, Ta 2.89"], "heights_over_the_clean_slab's_highest_atom_but_H_ang": [1.84], "largest_move_of_a_slab_atom_but_H_ang": 0.1, "bader_charge_e": -1.06, "atoms'_Hirshfeld_moments_muB": [0.0], "moment_of_the_cell_muB": 0.0, "work_function_eV": 4.88}}, "free_atom's_unpaired_electrons": {"r²SCAN+rVV10": 2.0, "RPBE": 2.0, "PBEsol": 2.0}, "bulk_metal_cohesive_energy_eV": {"r²SCAN+rVV10": 6.11, "RPBE": 4.83, "PBEsol": 6.41}, "clean_slab_in_r²SCAN+rVV10": {"work_function_eV": 4.99}, "other_runs": "Those of the lone adatom, the clean slab and the other references are in this pair's record of two atoms, and each smaller cluster's in its own.", "notes_on_the_results": {"doubts": ["The program questioned the state or energy of the free atom in PBEsol (fractionally_occupied_shell)."]}, "run_times": ["search for a cluster's structures on the learned potential PET-MAD-S v1.6.0 (101 atoms): 701 s on 8 vCPUs (AMD EPYC).", "search for a cluster's structures on the learned potential PET-OMat-S v1.0.0 (101 atoms): 541 s on 8 vCPUs (AMD EPYC).", "r²SCAN+rVV10 points of a first look at a cluster (first steps chosen on PET-MAD-S v1.6.0, corrected to them), in the DFT code, 6 runs (101 atoms): 387 to 678 s each on 8 vCPUs (AMD EPYC, Intel Xeon).", "r²SCAN+rVV10 points of a first look at a cluster (first steps chosen on PET-OMat-S v1.0.0, corrected to them), in the DFT code, 5 runs (101 atoms): 368 to 765 s each on 8 vCPUs (AMD EPYC, Intel Xeon).", "r²SCAN+rVV10 points that relax a cluster (first steps chosen on PET-MAD-S v1.6.0, corrected to them), in the DFT code, 2 runs (101 atoms): 1,225 to 1,334 s each on 8 vCPUs (Intel Xeon).", "r²SCAN+rVV10 points that relax a cluster (first steps chosen on PET-OMat-S v1.0.0, corrected to them), in the DFT code, 2 runs (101 atoms): 639 to 880 s each on 8 vCPUs (AMD EPYC, Intel Xeon).", "r²SCAN+rVV10 points that relax a cluster, with the search for lower states (first steps chosen on PET-MAD-S v1.6.0, corrected to them), in the DFT code (101 atoms): 1,849 s on 32 vCPUs (AMD EPYC).", "RPBE points that relax a cluster, with the search for lower states (first steps chosen on PET-MAD-S v1.6.0, corrected to them), in the DFT code (101 atoms): 1,428 s on 32 vCPUs (Intel Xeon).", "PBEsol points that relax a cluster, with the search for lower states (first steps chosen on PET-MAD-S v1.6.0, corrected to them), in the DFT code (101 atoms): 340 s on 32 vCPUs (AMD EPYC).", "r²SCAN+rVV10 single points of a cluster lifted off its slab, with the search for lower states, in the DFT code (5 atoms): 7,676 s on 8 vCPUs (Intel Xeon)."]}